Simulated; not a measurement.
{"property": "segregation of a dopant, solute or vacancy to a planar fault", "host": "InAs", "host_structure": "zinc-blende", "fault": "antiphase boundary on (1 1 0)", "guest": "interstitial Na, at a charge of +1", "series": ["Interstitials at the antiphase boundary on (1 1 0) in zinc-blende InAs"], "definition": "A segregation energy is that of the cell with the guest at a site, less that with it at the reference, 7.6 Å from the fault's middle. A negative one means that the fault binds the guest. The two elements change places across the boundary, so that as built like atoms bond, as many of each. As the clean fault relaxed, its two sides moved 0.6 Å sideways from the ideal structure's. The cell has a uniform background of opposite charge, and no free carriers. The record is for this charge alone, which needn't be the stable one.", "method": "r²SCAN, with plane waves and PAW, in a fixed periodic cell of 128 sites, in which the faults lie 17 Å apart and the guest 10.6 Å from its images. The learned potential PET-MAD, which knows no charge, relaxed 29 starts, in the empty spheres and bonds near the fault and far from it. r²SCAN relaxed every atom from 22 starts, among them the potential's lowest forms, shaken and without symmetry. The plane waves faded out smoothly about a cutoff of 390 eV, with Gaussian smearing of 0.01 eV, and energies are taken to zero width. The k-mesh was 2×2×1, shifted off Γ. The DFT code's search for lower electronic states ran on each final structure, and included magnetic ones. HSE06 and PBEsol repeated the main sites as single points on r²SCAN's structures, at 300 and 300 eV. The structures were scaled by 0.996 for PBEsol, which brings the pure host to that functional's own volume. There is no spin–orbit coupling, and no vibration or temperature. Neighbours are listed out to 3.23 Å, or to 1.22 times the nearest one's distance if that is more.", "known_errors": "No segregation energy has been checked against a measurement. Wider or longer cells moved ten guests' energies by 0.003 eV (3%) on average, and at most by 0.019. A search with about three times the starts, and harder shakes, changed one of 32 cases drawn at random by over 0.01 eV: an interstitial H, by 0.08. None of those guests had a lone pair.", "segregation_energy_on_the_lowest_site_found_in_the_fault's_own_layers_eV": {"r2SCAN": 0.071, "HSE06": 0.075, "PBEsol": 0.053}, "agreement": "The methods agree on the sign. They span 0.022, or 33% of their mean size.", "lowest_site_near_the_fault": {"height_ang": -5.42, "segregation_energy_eV": {"r2SCAN": -0.02, "HSE06": -0.02, "PBEsol": -0.019}}, "sites": [{"height_ang": -1.05, "segregation_energy_eV": {"r2SCAN": 0.071, "HSE06": 0.075, "PBEsol": 0.053}, "r2SCAN": {"neighbours_ang": "1 As at 2.839, 3 In at 2.866, 1 As at 3.001, 1 As at 3.065, 2 As at 3.085, 2 In at 3.126", "bader_charge_e": 0.81, "gap_on_a_mesh_that_misses_the_band_edges_eV": 1.03}}, {"height_ang": 1.15, "segregation_energy_eV": {"r2SCAN": 0.108}, "r2SCAN": {"neighbours_ang": "2 As at 2.716, 1 As at 2.751, 1 In at 2.799, 1 In at 3.108, 2 As at 3.116, 2 In at 3.130, 1 In at 3.178", "bader_charge_e": 0.8, "gap_on_a_mesh_that_misses_the_band_edges_eV": 1.04}}, {"height_ang": -3.22, "segregation_energy_eV": {"r2SCAN": 0.0}, "r2SCAN": {"neighbours_ang": "2 In at 2.898, 1 In at 2.925, 1 In at 2.940, 1 As at 2.990, 2 As at 3.030, 2 As at 3.035, 1 As at 3.062", "bader_charge_e": 0.81, "gap_on_a_mesh_that_misses_the_band_edges_eV": 1.1}}, {"height_ang": 3.24, "segregation_energy_eV": {"r2SCAN": 0.081}, "r2SCAN": {"neighbours_ang": "1 As at 2.692, 1 As at 2.702, 2 As at 2.712, 2 In at 3.152, 4 In at 3.180", "bader_charge_e": 0.8, "gap_on_a_mesh_that_misses_the_band_edges_eV": 1.08}}, {"height_ang": -5.42, "segregation_energy_eV": {"r2SCAN": -0.02, "HSE06": -0.02, "PBEsol": -0.019}, "r2SCAN": {"neighbours_ang": "1 As at 2.707, 2 As at 2.713, 1 As at 2.730, 3 In at 3.136, 1 In at 3.151, 2 In at 3.177", "bader_charge_e": 0.8, "gap_on_a_mesh_that_misses_the_band_edges_eV": 1.17}}, {"height_ang": 5.42, "segregation_energy_eV": {"r2SCAN": 0.096}, "r2SCAN": {"neighbours_ang": "1 In at 2.869, 2 In at 2.878, 1 In at 2.896, 3 As at 3.005, 3 As at 3.050", "bader_charge_e": 0.81, "gap_on_a_mesh_that_misses_the_band_edges_eV": 1.14}}, {"height_ang": -7.58, "role": "the reference", "stands_at_eV": 0.0, "r2SCAN": {"neighbours_ang": "1 As at 2.707, 2 As at 2.714, 1 As at 2.732, 2 In at 3.128, 1 In at 3.134, 1 In at 3.155, 2 In at 3.174", "bader_charge_e": 0.8, "gap_on_a_mesh_that_misses_the_band_edges_eV": 1.23}}, {"height_ang": -7.59, "segregation_energy_eV": {"r2SCAN": 0.106}, "r2SCAN": {"neighbours_ang": "1 In at 2.870, 2 In at 2.876, 1 In at 2.896, 2 As at 3.007, 1 As at 3.013, 1 As at 3.045, 2 As at 3.063", "bader_charge_e": 0.81, "gap_on_a_mesh_that_misses_the_band_edges_eV": 1.21}}], "clean_fault_r2SCAN": {"energy_mJ_per_m2": 436, "expansion_along_the_normal_ang": 0.04, "volume_for_each_site_ang3": 28.57}, "perfect_crystal_r2SCAN": {"space_group": "F-43m (216)", "unstrained_cell_to_which_the_indices_refer": {"a_ang": 6.109, "b_ang": 6.109, "c_ang": 6.109, "alpha": 90.0, "beta": 90.0, "gamma": 90.0}, "bulk_modulus_at_fixed_shape_and_sites_GPa": 57, "unstrained_gap_eV": 0.09}, "structures_r2SCAN": {"about": "The atoms are those nearest the guest, in Å from it, with z along the fault's normal.", "cell_ang": [[8.64, -6.109, 0.0], [8.64, 6.109, 0.0], [0.0, 0.0, 34.639]], "at_a_height_of_-1.05_ang": ["Na 0.000 0.000 0.000", "As 0.000 -1.856 2.148", "In 0.000 -1.504 -2.439", "In -2.359 1.627 0.044", "In 2.359 1.628 0.043", "As 0.000 -3.000 -0.075", "As 0.000 3.065 -0.022", "As -2.118 0.163 -2.236", "As 2.118 0.162 -2.237", "In -2.235 -0.252 2.171", "In 2.235 -0.251 2.171", "As 0.000 4.223 2.146"], "at_the_reference": ["Na 0.000 0.000 0.000", "As 0.000 -1.572 -2.204", "As 2.213 1.571 -0.037", "As -2.213 1.571 -0.037", "As 0.000 -1.552 2.249", "In 2.226 0.019 2.198", "In -2.226 0.019 2.198", "In 0.000 -3.134 0.029", "In 0.000 3.155 0.034", "In 2.210 0.013 -2.278", "In -2.210 0.013 -2.278"]}, "run_times": ["r²SCAN relaxation of the perfect crystal, in the DFT code (2 atoms): 10 s on 8 vCPUs (AMD EPYC).", "a search of a boundary's structures on the learned potential PET-MAD (32 atoms): 30 s on 16 vCPUs (AMD EPYC).", "r²SCAN relaxation of a fault, with single points of it and of the perfect crystal, in the DFT code (32 atoms): 606 s on 16 vCPUs (AMD EPYC 9755).", "a search of a guest's sites and forms on the learned potential PET-MAD (128 atoms): 136 s on 16 vCPUs (AMD EPYC).", "r²SCAN runs of the wide cell without a guest, in the DFT code, 2 runs (128 atoms): 26 to 507 s each on 16 vCPUs (AMD EPYC, Intel Xeon).", "r²SCAN relaxation and single point of a guest at one site, in the DFT code, 22 runs (129 atoms): 212 to 1,155 s each on 16 vCPUs (AMD EPYC, Intel Xeon).", "HSE06 single points on r²SCAN's structures, in the DFT code (129 atoms): 44 s on one H100.", "PBEsol search for the perfect crystal's volume, in the DFT code (2 atoms): 4 s on 8 vCPUs (AMD EPYC).", "PBEsol single points on r²SCAN's structures, in the DFT code, 3 runs (129 atoms): 177 to 357 s each on 16 vCPUs (Intel Xeon)."]}